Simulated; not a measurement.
{"series": "Competing phases: rock-salt CaO with n times 1 Mg for Ca, with its cations in a quasi-random order, stress-free", "what_changes": "the share", "about": "These values are gathered from the members' own records, and the series may have further members that aren't given here. A pair of members is compared in the methods that have both. The methods disagree on it if two put it in opposite orders, each by more than any stated margin, and it's otherwise too close to tell if one is within that margin. Signs are counted likewise. A percentage is null where the mean size is within the margin. Agreement between methods doesn't show that they're right.", "quantities": [{"quantity": "its energy over the compounds into which it could split, in meV per formula unit", "methods_and_checks": ["DFT in VASP at 0 K, in small ordered cells, from structures that the learned potential PET-MAD proposed. Each functional has its own relaxations, but for HSE06, which is on the r²SCAN+rVV10 structures. For such cells it has no check against measurements. A doped cell is one arrangement in one shape of cell, either of which can decide the sign of a change."], "members": [{"member": "n = 1 in 16 formula units, Ca₁₅MgO₁₆", "r²SCAN+rVV10": 48.9, "PBEsol": 41.0, "LDA": 42.7, "HSE06": 49.2}, {"member": "n = 2 in 16 formula units, Ca₁₄Mg₂O₁₆", "r²SCAN+rVV10": 90.0, "PBEsol": 75.4, "LDA": 78.5, "HSE06": 89.6}, {"member": "n = 4 in 16 formula units, Ca₁₂Mg₄O₁₆", "r²SCAN+rVV10": 158.2, "PBEsol": 132.6, "LDA": 138.1, "HSE06": 155.8}], "agreement": {"margin": 1.5, "all methods": {"on_each_member's_sign": {"agree": 3, "disagree": 0}, "on_each_pair's_order": {"agree": 3, "disagree": 0}}, "PBEsol against r²SCAN+rVV10": {"on_each_member's_sign": {"agree": 3, "disagree": 0}, "on_each_pair's_order": {"agree": 3, "disagree": 0}, "mean_difference": -16.0, "mean_absolute_difference_as_percent_of_the_mean_size": 16.2, "mean_absolute_difference_in_changes_between_members_as_percent_of_their_mean_size": 16.2}, "LDA against r²SCAN+rVV10": {"on_each_member's_sign": {"agree": 3, "disagree": 0}, "on_each_pair's_order": {"agree": 3, "disagree": 0}, "mean_difference": -12.6, "mean_absolute_difference_as_percent_of_the_mean_size": 12.7, "mean_absolute_difference_in_changes_between_members_as_percent_of_their_mean_size": 12.7}, "HSE06 against r²SCAN+rVV10": {"on_each_member's_sign": {"agree": 3, "disagree": 0}, "on_each_pair's_order": {"agree": 3, "disagree": 0}, "mean_difference": -0.833, "mean_absolute_difference_as_percent_of_the_mean_size": 1.0, "mean_absolute_difference_in_changes_between_members_as_percent_of_their_mean_size": 2.5}}}]}